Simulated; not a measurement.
{"formula": "RhPtSn2", "space_group": "P-3m1", "property": "plasma frequency and Fermi velocity", "method": {"name": "r²SCAN", "program": "The DFT code and BoltzTraP2 26.3.1", "known_error": "In our tests on 28 metals, its plasma frequencies missed the measured ones by 13% in the median and were mostly too high, most of all in the magnets Fe and FeSn, at 1.7 and 2.6 times the measured."}, "notes": ["BoltzTraP2 interpolated the bands from 724 irreducible k-points. The sums over the Fermi surface are at 300 K, without spin–orbit coupling. The plasma frequency is Drude's, unscreened. All electrons are taken to have one mean free path λ, which isn't calculated. Correlations that make electrons heavier are left out."], "caution": "The crystal's structure or ground state is in some doubt; see the notes after the results.", "values": {"plasma_frequency_eV": 7.11, "rms_fermi_velocity_1e5_m_per_s": 9.97, "resistivity_times_mean_free_path_1e-16_ohm_m2": 9.86, "lowest_plasma_frequency_eV": 5.34, "highest_plasma_frequency_eV": 7.85, "resistivity_times_mean_free_path_along_best_axis_1e-16_ohm_m2": 8.21, "resistivity_times_mean_free_path_along_worst_axis_1e-16_ohm_m2": 16.5}, "structure": {"cell": {"a": 4.032, "c": 5.58}, "sites": [["Rh", "1a", 0, 0, 0], ["Pt", "1b", 0, 0, 0.5], ["Sn", "2d", "1/3", "2/3", 0.2425]], "relaxed_in": "r²SCAN", "starting_structure": "a guess, made by putting other elements into another crystal's structure, and relaxing or resizing it with learned potentials"}, "ground_state": {"method": "r²SCAN", "program": "dft", "energy_above_hull_meV_per_atom": 0, "magnetic_order": "none"}, "notes_on_the_results": {"notes": ["The plasma frequency is 7.85 eV in the ab plane and 5.34 along c, with a root mean square of 7.11. On their own k-mesh, these sums have 0.38 states per eV and atom at the Fermi level.", "The resistivity times λ is 8.21 × 10⁻¹⁶ Ω m² in the ab plane and 16.5 along c, with a harmonic mean of 9.86.", "The remaining notes are on the crystal's structure and ground state.", "Learned potentials relaxed some other structures of this formula and put them higher, and DFT didn't calculate them, so one may still be lower."]}, "run_times": {"this_property": ["r²SCAN single point with band energies, 4 runs (4 atoms, 700 k-points): from 11 s (bands at 101 k-points) to 16 s (bands at 320 k-points) on 4 vCPUs (AMD EPYC), summing to 58 s.", "r²SCAN single point with band energies (4 atoms, 700 k-points, bands at 724 k-points): 10 s on 16 vCPUs (AMD EPYC).", "BoltzTraP2, band interpolation and Boltzmann transport, 3 runs (4 atoms, 4 bands): from 10 s (101 irreducible k-points) to 11 s (724 irreducible k-points) on 4 vCPUs (AMD EPYC), summing to 32 s.", "Together these used 8.7 vCPU-minutes."]}}